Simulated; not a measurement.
{"series": "Diffusion of W along the Σ7 (21-30)[0001] symmetric tilt boundary of metals", "what_changes": "the host", "about": "These values are gathered from the members' own records, and the series may have further members that aren't given here. A pair of members is compared in the methods that have both. The methods disagree on it if two put it in opposite orders, each by more than any stated margin, and it's otherwise too close to tell if one is within that margin. Signs are counted likewise. A percentage is null where the mean size is within the margin. Agreement between methods doesn't show that they're right.", "quantities": [{"quantity": "activation energy in the easiest direction, in eV", "methods_and_checks": [{"for": ["Co (hcp)"], "about": "Each activation energy counts from the lowest state in its own cell, so a boundary that binds the mover can have a higher one than the crystal and still carry more. H, B, C, N and O were made to travel only as interstitials. This sort missed its lab check, of activation energies in metals. Differences between guests in one metal were off by 0.41 eV, or 148% of their measured size. Differences between metals' self-diffusion were off by 0.50 eV, or 54% of their measured size. Most guests' measurements are of the triple product, which includes segregation, and were compared with the route's top over the guest in the perfect crystal. The median of three of our higher-energy boundaries stood for a polycrystal. Each was taken in its easiest direction, though a real polycrystal needs the harder ones too."}, {"for": ["Ru (hcp)"], "about": "r²SCAN forms and saddles in the DFT code, from a learned potential's search, with the other methods as single points on those structures, scaled to their own lattices. They're at 0 K, with one defect in a small periodic cell. Each activation energy counts from the lowest state in its own cell, so a boundary that binds the mover can have a higher one than the crystal and still carry more. H, B, C, N and O were made to travel only as interstitials. This sort missed its lab check, of activation energies in metals. Differences between guests in one metal were off by 0.41 eV, or 148% of their measured size. Differences between metals' self-diffusion were off by 0.50 eV, or 54% of their measured size. Most guests' measurements are of the triple product, which includes segregation, and were compared with the route's top over the guest in the perfect crystal. The median of three of our higher-energy boundaries stood for a polycrystal. Each was taken in its easiest direction, though a real polycrystal needs the harder ones too."}], "members": [{"member": "Co (hcp)"}, {"member": "Ru (hcp)", "r²SCAN": 2.68, "PBEsol": 2.89, "RPBE": 2.51}]}, {"quantity": "segregation energy of the lowest state, in eV (negative where it's bound)", "methods_and_checks": [{"for": ["Co (hcp)"], "about": "Each activation energy counts from the lowest state in its own cell, so a boundary that binds the mover can have a higher one than the crystal and still carry more. H, B, C, N and O were made to travel only as interstitials. This sort missed its lab check, of activation energies in metals. Differences between guests in one metal were off by 0.41 eV, or 148% of their measured size. Differences between metals' self-diffusion were off by 0.50 eV, or 54% of their measured size. Most guests' measurements are of the triple product, which includes segregation, and were compared with the route's top over the guest in the perfect crystal. The median of three of our higher-energy boundaries stood for a polycrystal. Each was taken in its easiest direction, though a real polycrystal needs the harder ones too."}, {"for": ["Ru (hcp)"], "about": "r²SCAN forms and saddles in the DFT code, from a learned potential's search, with the other methods as single points on those structures, scaled to their own lattices. They're at 0 K, with one defect in a small periodic cell. Each activation energy counts from the lowest state in its own cell, so a boundary that binds the mover can have a higher one than the crystal and still carry more. H, B, C, N and O were made to travel only as interstitials. This sort missed its lab check, of activation energies in metals. Differences between guests in one metal were off by 0.41 eV, or 148% of their measured size. Differences between metals' self-diffusion were off by 0.50 eV, or 54% of their measured size. Most guests' measurements are of the triple product, which includes segregation, and were compared with the route's top over the guest in the perfect crystal. The median of three of our higher-energy boundaries stood for a polycrystal. Each was taken in its easiest direction, though a real polycrystal needs the harder ones too."}], "members": [{"member": "Co (hcp)"}, {"member": "Ru (hcp)", "r²SCAN": -0.34, "PBEsol": -0.39, "RPBE": -0.3}]}, {"quantity": "activation energy in the easiest direction less the perfect crystal's, in eV", "methods_and_checks": [{"for": ["Co (hcp)"], "about": "Each activation energy counts from the lowest state in its own cell, so a boundary that binds the mover can have a higher one than the crystal and still carry more. H, B, C, N and O were made to travel only as interstitials. This sort missed its lab check, of activation energies in metals. Differences between guests in one metal were off by 0.41 eV, or 148% of their measured size. Differences between metals' self-diffusion were off by 0.50 eV, or 54% of their measured size. Most guests' measurements are of the triple product, which includes segregation, and were compared with the route's top over the guest in the perfect crystal. The median of three of our higher-energy boundaries stood for a polycrystal. Each was taken in its easiest direction, though a real polycrystal needs the harder ones too."}, {"for": ["Ru (hcp)"], "about": "r²SCAN forms and saddles in the DFT code, from a learned potential's search, with the other methods as single points on those structures, scaled to their own lattices. They're at 0 K, with one defect in a small periodic cell. Each activation energy counts from the lowest state in its own cell, so a boundary that binds the mover can have a higher one than the crystal and still carry more. H, B, C, N and O were made to travel only as interstitials. This sort missed its lab check, of activation energies in metals. Differences between guests in one metal were off by 0.41 eV, or 148% of their measured size. Differences between metals' self-diffusion were off by 0.50 eV, or 54% of their measured size. Most guests' measurements are of the triple product, which includes segregation, and were compared with the route's top over the guest in the perfect crystal. The median of three of our higher-energy boundaries stood for a polycrystal. Each was taken in its easiest direction, though a real polycrystal needs the harder ones too."}], "members": [{"member": "Co (hcp)"}, {"member": "Ru (hcp)", "r²SCAN": -2.58, "PBEsol": -2.67, "RPBE": -2.39}]}, {"quantity": "activation energy of that mover's dilute flux in the easiest direction less the perfect crystal's, in eV (with the segregation energy counted)", "methods_and_checks": [{"for": ["Co (hcp)"], "about": "Each activation energy counts from the lowest state in its own cell, so a boundary that binds the mover can have a higher one than the crystal and still carry more. H, B, C, N and O were made to travel only as interstitials. This sort missed its lab check, of activation energies in metals. Differences between guests in one metal were off by 0.41 eV, or 148% of their measured size. Differences between metals' self-diffusion were off by 0.50 eV, or 54% of their measured size. Most guests' measurements are of the triple product, which includes segregation, and were compared with the route's top over the guest in the perfect crystal. The median of three of our higher-energy boundaries stood for a polycrystal. Each was taken in its easiest direction, though a real polycrystal needs the harder ones too."}, {"for": ["Ru (hcp)"], "about": "r²SCAN forms and saddles in the DFT code, from a learned potential's search, with the other methods as single points on those structures, scaled to their own lattices. They're at 0 K, with one defect in a small periodic cell. Each activation energy counts from the lowest state in its own cell, so a boundary that binds the mover can have a higher one than the crystal and still carry more. H, B, C, N and O were made to travel only as interstitials. This sort missed its lab check, of activation energies in metals. Differences between guests in one metal were off by 0.41 eV, or 148% of their measured size. Differences between metals' self-diffusion were off by 0.50 eV, or 54% of their measured size. Most guests' measurements are of the triple product, which includes segregation, and were compared with the route's top over the guest in the perfect crystal. The median of three of our higher-energy boundaries stood for a polycrystal. Each was taken in its easiest direction, though a real polycrystal needs the harder ones too."}], "members": [{"member": "Co (hcp)"}, {"member": "Ru (hcp)", "r²SCAN": -2.92, "PBEsol": -3.06, "RPBE": -2.69}]}]}